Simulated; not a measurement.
{"series": "Wet etching by H₃O⁺ (hydrolysis), with 1 further water molecule: Si(OSiH₃)–OSiH₃, with OH or F on the centre", "what_changes": "the number of F groups on the centre", "about": "These values are gathered from the members' own records, and the series may have further members that aren't given here. A pair of members is compared in the methods that have both. The methods disagree on it if two put it in opposite orders, each by more than any stated margin, and it's otherwise too close to tell if one is within that margin. Signs are counted likewise. A percentage is null where the mean size is within the margin. Agreement between methods doesn't show that they're right.", "quantities": [{"quantity": "the free-energy barrier at 25 °C, in kJ/mol, as the largest rise from the separate reactants, their complex or an intermediate", "methods_and_checks": ["Each cluster is a free molecule, whose name gives the bond that breaks after a dash, or as atoms 1 and 2 of its SMILES, and one step's rate isn't a film's etch rate. The functionals' values are def2-TZVPD single points by PySCF 2.15.1, in SMD water unless another continuum is named, on B3LYP-D4's structures, which a learned potential proposed, and with B3LYP-D4's vibrations. Any CCSD(T) is Psi4 1.11's DLPNO, with MP2's correction to the basis limit and ωB97M-V's solvation. The separate reactants are the cluster alone, and the etchant with its waters, each at 1 mol/L but for water, which is pure. Every method's barrier is along the path whose top is the lowest found by ωB97M-V, though it may start from a minimum beside that path, and every method's highest free energy is on that same path, which needn't be the lowest by the other methods. These calculations missed their check against measurements. ωB97M-V's barriers are 13 kJ/mol (17%) off on average for molecules in water, and order 49 of 53 clearly different pairs rightly, but its differences are about as far off as the measured ones are large. Against films' etch rates it's 27 kJ/mol (30%) off for Si, Ge and their compounds, and 44 (54%) too low for metals' oxides. It orders only 24 of 35 clear pairs of films rightly, and wrongly makes nitride faster than silica in dilute HF, and Ge slower than Si in H₂O₂.", "The continuum alone hydrates a small ion too weakly, so with few waters the separate reactants lie too high, by tens of kJ/mol where there are none, and the levels above them are too low. The barrier can still be much higher, with so little water to carry a proton or hydrate the group that leaves.", "Water's own path also runs in such a bath, so a barrier above water's doesn't mean that this etchant slows the step."], "members": [{"member": "Si(OSiH₃)(OH)₂–OSiH₃", "note": "Associative.", "ωB97M-V": 78.8, "PBE0-D3(BJ)": 81.9, "r²SCAN-D4": 83.3, "LC-ωPBE-D3(BJ)": 80.3, "CCSD(T)": 83.4, "ωB97M-V in C-PCM": 72.8}, {"member": "Si(OSiH₃)F₂–OSiH₃", "note": "Associative.", "ωB97M-V": 105.3, "PBE0-D3(BJ)": 108.0, "r²SCAN-D4": 104.9, "LC-ωPBE-D3(BJ)": 104.3, "CCSD(T)": 111.1, "ωB97M-V in C-PCM": 112.9}], "agreement": {"margin": 4.0, "all methods": {"on_each_member's_sign": {"agree": 2, "disagree": 0}, "on_each_pair's_order": {"agree": 1, "disagree": 0}}, "PBE0-D3(BJ) against ωB97M-V": {"on_each_member's_sign": {"agree": 2, "disagree": 0}, "on_each_pair's_order": {"agree": 1, "disagree": 0}, "mean_difference": 2.9, "mean_absolute_difference_as_percent_of_the_mean_size": 3.2, "mean_absolute_difference_in_changes_between_members_as_percent_of_their_mean_size": 1.5}, "r²SCAN-D4 against ωB97M-V": {"on_each_member's_sign": {"agree": 2, "disagree": 0}, "on_each_pair's_order": {"agree": 1, "disagree": 0}, "mean_difference": 2.05, "mean_absolute_difference_as_percent_of_the_mean_size": 2.7, "mean_absolute_difference_in_changes_between_members_as_percent_of_their_mean_size": 18.5}, "LC-ωPBE-D3(BJ) against ωB97M-V": {"on_each_member's_sign": {"agree": 2, "disagree": 0}, "on_each_pair's_order": {"agree": 1, "disagree": 0}, "mean_difference": 0.25, "mean_absolute_difference_as_percent_of_the_mean_size": 1.4, "mean_absolute_difference_in_changes_between_members_as_percent_of_their_mean_size": 9.4}, "CCSD(T) against ωB97M-V": {"on_each_member's_sign": {"agree": 2, "disagree": 0}, "on_each_pair's_order": {"agree": 1, "disagree": 0}, "mean_difference": 5.2, "mean_absolute_difference_as_percent_of_the_mean_size": 5.6, "mean_absolute_difference_in_changes_between_members_as_percent_of_their_mean_size": 4.5}, "ωB97M-V in C-PCM against ωB97M-V": {"on_each_member's_sign": {"agree": 2, "disagree": 0}, "on_each_pair's_order": {"agree": 1, "disagree": 0}, "mean_difference": 0.8, "mean_absolute_difference_as_percent_of_the_mean_size": 7.4, "mean_absolute_difference_in_changes_between_members_as_percent_of_their_mean_size": 51.3}}}, {"quantity": "the path's highest free energy above the separate reactants at 25 °C, in kJ/mol", "methods_and_checks": ["Each cluster is a free molecule, whose name gives the bond that breaks after a dash, or as atoms 1 and 2 of its SMILES, and one step's rate isn't a film's etch rate. The functionals' values are def2-TZVPD single points by PySCF 2.15.1, in SMD water unless another continuum is named, on B3LYP-D4's structures, which a learned potential proposed, and with B3LYP-D4's vibrations. Any CCSD(T) is Psi4 1.11's DLPNO, with MP2's correction to the basis limit and ωB97M-V's solvation. The separate reactants are the cluster alone, and the etchant with its waters, each at 1 mol/L but for water, which is pure. Every method's barrier is along the path whose top is the lowest found by ωB97M-V, though it may start from a minimum beside that path, and every method's highest free energy is on that same path, which needn't be the lowest by the other methods. These calculations missed their check against measurements. ωB97M-V's barriers are 13 kJ/mol (17%) off on average for molecules in water, and order 49 of 53 clearly different pairs rightly, but its differences are about as far off as the measured ones are large. Against films' etch rates it's 27 kJ/mol (30%) off for Si, Ge and their compounds, and 44 (54%) too low for metals' oxides. It orders only 24 of 35 clear pairs of films rightly, and wrongly makes nitride faster than silica in dilute HF, and Ge slower than Si in H₂O₂.", "The continuum alone hydrates a small ion too weakly, so with few waters the separate reactants lie too high, by tens of kJ/mol where there are none, and the levels above them are too low. The barrier can still be much higher, with so little water to carry a proton or hydrate the group that leaves.", "Water's own path also runs in such a bath, so a barrier above water's doesn't mean that this etchant slows the step."], "members": [{"member": "Si(OSiH₃)(OH)₂–OSiH₃", "ωB97M-V": 78.8, "PBE0-D3(BJ)": 81.9, "r²SCAN-D4": 83.3, "LC-ωPBE-D3(BJ)": 80.3, "CCSD(T)": 83.4, "ωB97M-V in C-PCM": 72.8}, {"member": "Si(OSiH₃)F₂–OSiH₃", "ωB97M-V": 105.3, "PBE0-D3(BJ)": 108.0, "r²SCAN-D4": 104.9, "LC-ωPBE-D3(BJ)": 104.3, "CCSD(T)": 111.1, "ωB97M-V in C-PCM": 112.9}], "agreement": {"margin": 4.0, "all methods": {"on_each_member's_sign": {"agree": 2, "disagree": 0}, "on_each_pair's_order": {"agree": 1, "disagree": 0}}, "PBE0-D3(BJ) against ωB97M-V": {"on_each_member's_sign": {"agree": 2, "disagree": 0}, "on_each_pair's_order": {"agree": 1, "disagree": 0}, "mean_difference": 2.9, "mean_absolute_difference_as_percent_of_the_mean_size": 3.2, "mean_absolute_difference_in_changes_between_members_as_percent_of_their_mean_size": 1.5}, "r²SCAN-D4 against ωB97M-V": {"on_each_member's_sign": {"agree": 2, "disagree": 0}, "on_each_pair's_order": {"agree": 1, "disagree": 0}, "mean_difference": 2.05, "mean_absolute_difference_as_percent_of_the_mean_size": 2.7, "mean_absolute_difference_in_changes_between_members_as_percent_of_their_mean_size": 18.5}, "LC-ωPBE-D3(BJ) against ωB97M-V": {"on_each_member's_sign": {"agree": 2, "disagree": 0}, "on_each_pair's_order": {"agree": 1, "disagree": 0}, "mean_difference": 0.25, "mean_absolute_difference_as_percent_of_the_mean_size": 1.4, "mean_absolute_difference_in_changes_between_members_as_percent_of_their_mean_size": 9.4}, "CCSD(T) against ωB97M-V": {"on_each_member's_sign": {"agree": 2, "disagree": 0}, "on_each_pair's_order": {"agree": 1, "disagree": 0}, "mean_difference": 5.2, "mean_absolute_difference_as_percent_of_the_mean_size": 5.6, "mean_absolute_difference_in_changes_between_members_as_percent_of_their_mean_size": 4.5}, "ωB97M-V in C-PCM against ωB97M-V": {"on_each_member's_sign": {"agree": 2, "disagree": 0}, "on_each_pair's_order": {"agree": 1, "disagree": 0}, "mean_difference": 0.8, "mean_absolute_difference_as_percent_of_the_mean_size": 7.4, "mean_absolute_difference_in_changes_between_members_as_percent_of_their_mean_size": 51.3}}}]}